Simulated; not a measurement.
{"material": "Pnma ZrPtGe(101) on R-3m GaGeTe(0001)", "family": "metals on semiconductors and insulators", "design": {"substrate": "GaGeTe", "film": "ZrPtGe", "fit": 1}, "method": "One abrupt interface between two stoichiometric slabs in vacuum, at 0 K, with the film strained to the substrate. Indices are on the axes of each space group's standard setting. Each crystal was relaxed beforehand in r²SCAN+rVV10 in VASP. The learned potential PET-MAD ranked its faces and endings, and with D3 chose the arrangement, and but for magnetic metals and some other magnets set the film's thinning and inner displacements and each slab's far face, which DFT holds as they are. r²SCAN+rVV10 in our DFT code (PAW, 480 eV, dipole correction) relaxed up to 6 Å on each side of the interface, and the same atoms of each slab alone, for up to three pairs of endings. The values are those of the pair with the highest work of separation less the cost of its two cuts, which is the potential's less what the bare slabs gain in DFT. Band edges are those of the unstrained bulk crystals in HSE06, plus any spin–orbit shift from r²SCAN in VASP, lined up by the atoms' potentials in each slab's middle, and followed to the interface along any field there.", "check_against_measurements": {"summary": "The barriers were compared with published measurements on 249 pairs, whatever face was measured and with a pair's two barriers related by its measured gap, and were 0.45 eV off for electrons and 0.53 for holes (root mean square), with the largest misses on wide gaps. Their differences between two substrates under one metal beat predicting none, though for electrons only narrowly without the gaps of over 5 eV, but those between two metals on one substrate didn't: they were 0.44 eV off against 0.38, though 70% of those measured at 0.2 eV or more had the right sign. The works were compared with those of 62 pairs, mostly from liquid drops on ceramics or glass and then raised by 28% (the median by which the solid metals' calculated surface energies exceed their liquids' measured surface tensions), and were 0.76 J/m² too high on average, most of all on nitrides, SiC and diamond, and their differences were worse than predicting none (1.04 against 0.54 J/m²). The dipole is unchecked. Where two metals' barriers were calculated to differ by 0.65 eV or more, the measured difference was typically a third of that, so a ranking of metals is the calculation's, and may not hold in real contacts. The 25 electron barriers that were calculated at 0.6 eV or less, with 1.5 eV or more for holes, were 0.5 eV too low on average. About a fifth of the library was added after this comparison: most of its magnets, ordered alloys and semimetals, every crystal of over 24 atoms, and those with Pr, Nd or a noble gas. Eleven electron barriers with those metals, seven of them Cr's, were then 0.77 eV off, or 0.43 without Cr on BN, which was 2.2 eV too low. Three more were stopped unfinished.", "properties": {"electron barrier": {"bar": "missed, with an error in a change of substrate of 0.63 eV, against a bar of 0.40 and 1.31 for predicting no change", "least_change_taken_as_resolved": "0.65 eV"}, "hole barrier": {"bar": "missed, with an error in a change of substrate of 0.80 eV, against a bar of 0.40 and 1.71 for predicting no change", "least_change_taken_as_resolved": "0.8 eV"}}, "failed": {"a barrier's change between two metals on one substrate": "an error of 0.44 eV, against a bar of 0.40 and 0.38 for predicting no change", "work of separation": "an error in a change of 1.04 J/m², against a bar of 0.45 and 0.54 for predicting no change"}}, "known_limit": "Against measurements of liquid metals on crystals with a gap, this method's works of separation did worse than predicting no change. They are those of ideal, clean faces, and can be many times the measured ones, above all on diamond, SiC and nitrides. Our DFT code often warns that a k-mesh, which is shifted off Γ, lacks the crystal's symmetry. For 107 bulk crystals with that warning, the HSE06 gaps were within 0.1 eV of VASP's. Its effect on the slabs is untested.", "warnings": ["Spin–orbit coupling may close or invert GaGeTe's gap, which these edges don't allow for, so they may be out by a few tenths of an eV.", "Nothing tests how far the two crystals would react in time, or whether this interface could be grown. Other faces, endings or oxygen contents can give very different values."], "substrate": {"formula": "GaGeTe", "space_group": "R-3m", "lattice_lengths_A": [4.054, 4.054, 35.182], "face": "(0001)", "cells_in_the_ending": 1, "outer_planes_before_relaxing": "Te, Ga at 1.3 Å", "on_the_relaxed_bare_face": "each element's outermost atom lies at a depth of 0.0 Å for Te, 1.3 Å for Ga and 3.7 Å for Ge", "hse06_gap_eV": 0.8, "r2scan_rvv10_gap_without_spin_orbit_coupling_eV": 0.51, "spin_orbit_coupling_included": true, "bare_ionisation_energy_eV": 4.62, "bare_electron_affinity_eV": 3.82}, "film": {"formula": "ZrPtGe", "space_group": "Pnma", "lattice_lengths_A": [6.677, 3.977, 7.685], "face": "(101)", "cells_in_the_ending": 1, "outer_planes_before_relaxing": "ZrGe, Zr at 0.4 Å, Pt at 0.8 Å, PtGe at 1.3 Å", "on_the_relaxed_bare_face": "each element's outermost atom lies at a depth of 0.0 Å for Ge, 0.2 Å for Zr and 0.7 Å for Pt", "note": "The lattice lengths are the unstrained crystal's, and the bare levels the strained film's.", "bare_work_function_eV": 3.78}, "fit": "2 cells of ZrPtGe(101) on 6 of GaGeTe(0001), with [010] along [1-210], in 85.4 Å² and 144 atoms; the film is strained by +3.5% and +1.9% in the plane and −2.2% along its normal", "values": {"electron_barrier_eV": 0.32, "hole_barrier_eV": 0.49, "work_of_separation_J_per_m2": 0.75, "shortest_distance_across_A": 2.93, "interface_dipole_eV": -0.35}, "standard_errors": {}, "definitions": {"electron_barrier_eV": "The substrate's conduction edge less the Fermi level.", "hole_barrier_eV": "The Fermi level less the substrate's valence edge.", "work_of_separation_J_per_m2": "The energy to part the interface into two relaxed slabs, with the film still strained.", "shortest_distance_across_A": "The shortest distance between an atom of the substrate and one of the film.", "interface_dipole_eV": "How far joining raises the film's levels against the substrate's, from where a common vacuum level puts them."}, "search": ["the learned potential PET-MAD, with D3's dispersion, relaxed 48 placings of 3 pairs of endings, and has a work of separation of 0.79 J/m² for this one", "GaGeTe ends, before relaxing and in one cell of its face, in Te, Ga at 1.3 Å", "ZrPtGe ends, before relaxing and in one cell of its face, in ZrGe, Zr at 0.4 Å, Pt at 0.8 Å, PtGe at 1.3 Å"], "other_endings": ["in the same DFT with ZrPtGe ending in PtGe, Pt at 0.6 Å, Zr₂ at 1.2 Å, Ge at 1.4 Å, which ranks 0.07 J/m² behind: electron barrier 0.29 eV, hole barrier 0.51 eV, dipole +0.34 eV and work of separation 0.69 J/m², with a bare work function of 4.45 eV for ZrPtGe and Pt–Te nearest across (its joined cell's furthest atom, of Pt, moved 0.69 Å; less sure, for a slab that may have changed form)", "in the same DFT with ZrPtGe ending in Ge, Pt at 0.4 Å, Zr₂ at 1.0 Å, Ge at 1.2 Å, which ranks 0.23 J/m² behind: electron barrier 0.23 eV, hole barrier 0.58 eV, dipole +0.20 eV and work of separation 0.67 J/m², with a bare work function of 4.24 eV for ZrPtGe and Pt–Te nearest across (its joined cell's furthest atom, of Te, moved 0.23 Å; less sure, for charge in r²SCAN's own bands)"], "bonding": "shortest distance across 2.93 Å (Pt–Te, the film's atom first); contacts within 1.17 times their covalent radii and 0.7 Å of both atoms' shortest: Pt–Te 2.3 per nm² at 2.93 Å, Zr–Te 7.0 per nm² at 2.94–3.30 Å", "structure": {"cell_A": [[4.054, 0.0, 0.0], [0.0, 21.064, 0.0], [0.0, 0.0, 50.4]], "symbols": "Te Ga Ge Ge Ga Te Te Ga Ge Ge Ga Te Te Ga Ge Ge Ga Te Te Ga Ge Ge Ga Te Te Ga Ge Ge Ga Te Te Ga Ge Ge Ga Te Te Ga Ge Ge Ga Te Te Ga Ge Ge Ga Te Te Ga Ge Ge Ga Te Te Ga Ge Ge Ga Te Te Ga Ge Ge Ga Te Te Ga Ge Ge Ga Te Ge Zr Zr Pt Ge Pt Pt Ge Pt Zr Zr Ge Ge Zr Zr Pt Ge Pt Pt Ge Pt Zr Zr Ge Ge Zr Zr Pt Ge Pt Pt Ge Pt Zr Zr Ge Ge Zr Zr Pt Ge Pt Pt Ge Pt Zr Zr Ge Ge Zr Zr Pt Ge Pt Pt Ge Pt Zr Zr Ge Ge Zr Zr Pt Ge Pt Pt Ge Pt Zr Zr Ge", "substrate_atoms": 72, "positions_from_the_learned_potential_A": [[0.01, 0.0, 7.48], [2.03, 1.17, 8.74], [2.03, 1.17, 11.16], [0.0, 2.34, 11.98], [4.05, 2.34, 14.4], [2.03, 3.51, 15.66], [0.0, 2.34, 19.23], [2.03, 3.51, 20.49], [2.03, 3.51, 22.91], [2.0, 1.16, 23.72], [1.82, 1.16, 26.15], [3.82, 2.43, 27.33], [2.03, 3.51, 7.48], [0.01, 4.68, 8.74], [0.0, 4.68, 11.16], [2.03, 5.85, 11.98], [2.03, 5.85, 14.4], [4.05, 7.02, 15.66], [2.03, 5.85, 19.23], [-0.0, 7.02, 20.49], [4.05, 7.02, 22.91], [4.05, 4.7, 23.76], [0.05, 4.9, 26.25], [2.08, 5.97, 27.79], [0.01, 7.02, 7.48], [2.03, 8.19, 8.74], [2.03, 8.19, 11.16], [0.0, 9.36, 11.98], [4.05, 9.36, 14.4], [2.03, 10.53, 15.66], [0.0, 9.36, 19.23], [2.03, 10.53, 20.49], [2.03, 10.53, 22.91], [2.04, 8.18, 23.69], [2.15, 8.08, 26.11], [0.15, 9.29, 27.38], [2.03, 10.53, 7.48], [0.01, 11.71, 8.74], [0.0, 11.7, 11.16], [2.03, 12.87, 11.98], [2.03, 12.87, 14.4], [4.05, 14.04, 15.66], [2.03, 12.87, 19.23], [-0.0, 14.04, 20.49], [4.05, 14.04, 22.91], [0.02, 11.69, 23.72], [0.2, 11.7, 26.15], [2.25, 12.97, 27.33], [0.01, 14.05, 7.48], [2.03, 15.22, 8.74], [2.03, 15.21, 11.16], [-0.0, 16.38, 11.98], [4.05, 16.38, 14.4], [2.03, 17.55, 15.66], [-0.0, 16.38, 19.23], [2.03, 17.55, 20.49], [2.03, 17.55, 22.91], [2.03, 15.24, 23.76], [1.95, 15.44, 26.25], [3.99, 16.5, 27.8], [2.03, 17.56, 7.48], [0.01, 18.73, 8.74], [0.0, 18.72, 11.16], [2.03, 19.89, 11.98], [2.03, 19.89, 14.4], [4.05, 21.06, 15.66], [2.03, 19.89, 19.23], [-0.0, 0.0, 20.49], [4.05, 21.06, 22.91], [4.04, 18.71, 23.69], [3.93, 18.61, 26.11], [1.87, 19.81, 27.38], [3.02, 10.15, 42.92], [0.99, 18.76, 42.73], [3.03, 13.3, 42.65], [1.0, 15.38, 42.24], [3.03, 16.79, 42.49], [1.0, 11.3, 42.09], [3.03, 19.0, 40.81], [1.0, 13.34, 40.68], [3.03, 14.85, 40.31], [1.0, 17.08, 39.94], [3.03, 11.59, 39.8], [1.0, 9.52, 39.73], [3.03, 16.2, 38.22], [1.0, 14.03, 38.09], [3.03, 19.06, 37.88], [1.0, 10.79, 37.48], [3.03, 12.35, 37.06], [1.0, 16.9, 36.84], [3.02, 14.72, 36.05], [1.0, 19.27, 35.82], [3.02, 10.28, 35.41], [1.0, 12.56, 35.01], [3.03, 17.59, 34.79], [1.0, 15.42, 34.67], [3.0, 11.52, 33.17], [0.95, 9.42, 33.11], [3.02, 14.57, 32.95], [0.99, 16.75, 32.51], [3.03, 18.21, 32.14], [0.96, 12.62, 32.19], [2.89, 9.83, 30.95], [0.96, 14.72, 30.65], [3.01, 16.21, 30.54], [1.02, 18.4, 30.06], [2.91, 12.82, 30.17], [0.87, 10.93, 30.14], [3.02, 20.68, 42.92], [0.99, 8.22, 42.73], [3.03, 2.76, 42.65], [1.0, 4.85, 42.24], [3.03, 6.26, 42.49], [1.0, 0.77, 42.09], [3.03, 8.47, 40.81], [1.0, 2.81, 40.68], [3.03, 4.31, 40.31], [1.0, 6.55, 39.94], [3.03, 1.06, 39.8], [1.0, 20.06, 39.73], [3.03, 5.66, 38.22], [1.0, 3.5, 38.09], [3.03, 8.52, 37.88], [1.0, 0.26, 37.48], [3.03, 1.81, 37.06], [1.0, 6.37, 36.84], [3.02, 4.19, 36.05], [1.0, 8.74, 35.82], [3.02, 20.82, 35.41], [1.0, 2.03, 35.01], [3.03, 7.06, 34.79], [1.0, 4.89, 34.67], [3.06, 0.98, 33.17], [1.05, 19.95, 33.11], [3.03, 4.04, 32.95], [1.02, 6.21, 32.51], [3.03, 7.68, 32.14], [1.04, 2.09, 32.2], [3.16, 20.37, 30.96], [1.04, 4.19, 30.65], [3.05, 5.68, 30.53], [0.99, 7.86, 30.06], [3.14, 2.29, 30.17], [1.13, 0.4, 30.14]], "relaxed_positions_A": [[0.01, 0.0, 7.48], [2.03, 1.17, 8.74], [2.03, 1.17, 11.16], [0.0, 2.34, 11.98], [4.05, 2.34, 14.4], [2.03, 3.51, 15.66], [0.0, 2.34, 19.23], [2.03, 3.51, 20.49], [2.03, 3.51, 22.91], [2.01, 1.17, 23.69], [1.8, 1.2, 26.11], [3.8, 2.47, 27.28], [2.03, 3.51, 7.48], [0.01, 4.68, 8.74], [0.0, 4.68, 11.16], [2.03, 5.85, 11.98], [2.03, 5.85, 14.4], [4.05, 7.02, 15.66], [2.03, 5.85, 19.23], [0.0, 7.02, 20.49], [4.05, 7.02, 22.91], [4.05, 4.7, 23.76], [0.09, 5.0, 26.27], [2.12, 6.05, 27.91], [0.01, 7.02, 7.48], [2.03, 8.19, 8.74], [2.03, 8.19, 11.16], [0.0, 9.36, 11.98], [4.05, 9.36, 14.4], [2.03, 10.53, 15.66], [0.0, 9.36, 19.23], [2.03, 10.53, 20.49], [2.03, 10.53, 22.91], [2.04, 8.18, 23.69], [2.15, 8.1, 26.12], [0.16, 9.34, 27.33], [2.03, 10.53, 7.48], [0.01, 11.71, 8.74], [0.0, 11.7, 11.16], [2.03, 12.87, 11.98], [2.03, 12.87, 14.4], [4.05, 14.04, 15.66], [2.03, 12.87, 19.23], [0.0, 14.04, 20.49], [4.05, 14.04, 22.91], [0.02, 11.7, 23.69], [0.22, 11.73, 26.11], [2.28, 13.0, 27.28], [0.01, 14.05, 7.48], [2.03, 15.22, 8.74], [2.03, 15.21, 11.16], [0.0, 16.38, 11.98], [4.05, 16.38, 14.4], [2.03, 17.55, 15.66], [0.0, 16.38, 19.23], [2.03, 17.55, 20.49], [2.03, 17.55, 22.91], [2.04, 15.23, 23.76], [1.92, 15.53, 26.27], [3.95, 16.59, 27.91], [2.03, 17.56, 7.48], [0.01, 18.73, 8.74], [0.0, 18.72, 11.16], [2.03, 19.89, 11.98], [2.03, 19.89, 14.4], [4.05, 21.06, 15.66], [2.03, 19.89, 19.23], [0.0, 0.0, 20.49], [4.05, 21.06, 22.91], [4.04, 18.71, 23.69], [3.92, 18.63, 26.12], [1.86, 19.87, 27.33], [3.03, 10.16, 42.97], [1.0, 18.77, 42.79], [3.03, 13.31, 42.71], [1.0, 15.39, 42.3], [3.03, 16.8, 42.55], [1.0, 11.32, 42.15], [3.03, 19.02, 40.87], [1.0, 13.36, 40.74], [3.03, 14.86, 40.37], [1.0, 17.09, 40.0], [3.03, 11.61, 39.86], [1.0, 9.54, 39.79], [3.03, 16.21, 38.28], [1.0, 14.05, 38.15], [3.03, 19.07, 37.94], [1.0, 10.81, 37.54], [3.03, 12.36, 37.12], [1.0, 16.91, 36.9], [3.03, 14.74, 36.11], [1.0, 19.28, 35.88], [3.03, 10.3, 35.47], [1.0, 12.58, 35.07], [3.03, 17.6, 34.85], [1.0, 15.43, 34.73], [3.01, 11.62, 33.32], [0.97, 9.49, 33.13], [3.03, 14.55, 33.02], [1.01, 16.8, 32.62], [3.05, 18.24, 32.18], [0.97, 12.55, 32.19], [2.9, 9.75, 30.84], [0.96, 14.67, 30.67], [3.0, 16.14, 30.65], [1.05, 18.35, 30.14], [2.91, 12.81, 30.14], [0.88, 10.95, 30.15], [3.03, 20.69, 42.97], [1.0, 8.24, 42.79], [3.03, 2.78, 42.71], [1.0, 4.86, 42.3], [3.03, 6.27, 42.55], [1.0, 0.78, 42.15], [3.03, 8.49, 40.87], [1.0, 2.83, 40.74], [3.03, 4.33, 40.37], [1.0, 6.56, 40.0], [3.03, 1.08, 39.86], [1.0, 20.07, 39.79], [3.03, 5.68, 38.28], [1.0, 3.52, 38.15], [3.03, 8.54, 37.94], [1.0, 0.27, 37.54], [3.03, 1.83, 37.12], [1.0, 6.38, 36.9], [3.03, 4.21, 36.11], [1.0, 8.75, 35.88], [3.03, 20.83, 35.47], [1.0, 2.04, 35.07], [3.03, 7.07, 34.85], [1.0, 4.9, 34.73], [3.05, 1.08, 33.32], [1.04, 20.02, 33.13], [3.03, 4.02, 33.02], [1.0, 6.27, 32.62], [3.01, 7.7, 32.18], [1.04, 2.02, 32.19], [3.16, 20.29, 30.84], [1.05, 4.14, 30.67], [3.06, 5.61, 30.65], [0.96, 7.82, 30.14], [3.15, 2.28, 30.14], [1.12, 0.41, 30.15]], "largest_force_eV_per_A": 0.032}, "run_times": ["structure search with the learned potential PET-MAD and D3 (144 atoms): 404 s on 16 vCPUs (AMD EPYC).", "r²SCAN+rVV10 potentials and edges of a bulk crystal in our DFT code (6 atoms): 5 s on 16 vCPUs (AMD EPYC).", "HSE06 band edges of a bulk crystal in our DFT code (6 atoms): 15 s on 16 vCPUs (AMD EPYC).", "r²SCAN+rVV10 relaxation of a slab in our DFT code, 7 runs (72 to 144 atoms): 151 to 1,532 s each on 16 vCPUs (AMD EPYC, Intel Xeon).", "r²SCAN+rVV10 single point of a slab in our DFT code, 3 runs (144 atoms): 203 to 330 s each on 60 vCPUs (AMD EPYC, Intel Xeon).", "r²SCAN+rVV10 single point of a slab in our DFT code, 4 runs (72 atoms): 77 to 97 s each on 16 vCPUs (AMD EPYC)."]}